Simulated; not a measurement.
{"material": "P-4m2 AlGaAs₂(100) [zincblende (110)] on P-4m2 InGaAs₂(100) [zincblende (110)]", "family": "junctions of semiconductors and insulators", "design": {"substrate": "InGaAs2", "film": "AlGaAs2", "fit": 1}, "method": "One abrupt interface between two stoichiometric slabs in vacuum, at 0 K, with the film strained to the substrate. Indices are on the axes of each space group's standard setting. Each crystal was relaxed beforehand in r²SCAN+rVV10 in VASP. The learned potential PET-MAD ranked its faces and endings, and with D3 chose the arrangement, and but for magnetic metals and some other magnets set the film's thinning and inner displacements and each slab's far face, which DFT holds as they are. r²SCAN+rVV10 in our DFT code (PAW, 480 eV, dipole correction) relaxed up to 6 Å on each side of the interface, and the same atoms of each slab alone, for up to three pairs of endings. The values are those of the pair with the highest work of separation less the cost of its two cuts, which is the potential's less what the bare slabs gain in DFT. Band edges are those of the unstrained bulk crystals in HSE06, plus any spin–orbit shift from r²SCAN in VASP, lined up by the atoms' potentials in each slab's middle, and followed to the interface along any field there.", "check_against_measurements": {"summary": "The valence offsets were compared with published measurements on 103 pairs, whatever face was measured, and the conduction offsets on 40, many of them derived from measured gaps. They were 0.91 and 0.93 eV off (root mean square). Half of the valence offsets were within 0.38 eV, but 19 missed by over 1 eV, and the worst by 3.9 eV. Sorted afterwards, those with a face that is said to be made neutral by a partly filled plane, or with a warning of a field, did no better than predicting no change, and those with a gap of over 6 eV were about 1.2 eV off. The work and the dipole are unchecked. About a fifth of the library was added after this comparison: most of its magnets, ordered alloys and semimetals, every crystal of over 24 atoms, and those with Pr, Nd or a noble gas.", "properties": {"valence offset": {"bar": "missed, with a mean error in a change of 0.92 eV, against a bar of 0.35 and 1.76 for predicting no change", "least_change_taken_as_resolved": "0.95 eV"}, "conduction offset": {"bar": "missed, with a mean error in a change of 0.70 eV, against a bar of 0.35 and 1.42 for predicting no change", "least_change_taken_as_resolved": "0.95 eV"}}}, "warnings": ["Under this face, InGaAs₂'s ordered cell has planes with unlike shares of In and Ga, where a random alloy's are alike. So its bare levels and the values belong to this ordering and ending, and needn't be the alloy's.", "Under this face, AlGaAs₂'s ordered cell has planes with unlike shares of Ga and Al, where a random alloy's are alike. So its bare levels and the values belong to this ordering and ending, and needn't be the alloy's.", "InGaAs₂ is a small ordered cell, which stands for a crystal whose mixed atoms are usually disordered. Its gap and band edges may differ from a random one's by a few tenths of an eV.", "AlGaAs₂ is a small ordered cell, which stands for a crystal whose mixed atoms are usually disordered. Its gap and band edges may differ from a random one's by a few tenths of an eV.", "Nothing tests how far the two crystals would react in time, or whether this interface could be grown. Other faces, endings or oxygen contents can give very different values."], "substrate": {"formula": "InGaAs2", "space_group": "P-4m2", "lattice_lengths_A": [4.129, 4.129, 5.929], "face": "(100)", "cells_in_the_ending": 1, "outer_planes_before_relaxing": "GaAs, InAs at 2.1 Å", "on_the_relaxed_bare_face": "each element's outermost atom lies at a depth of 0.0 Å for As, 0.8 Å for Ga and 2.2 Å for In", "hse06_gap_eV": 0.56, "r2scan_rvv10_gap_without_spin_orbit_coupling_eV": 0.33, "spin_orbit_coupling_included": true, "bare_ionisation_energy_eV": 5.18, "bare_electron_affinity_eV": 4.62}, "film": {"formula": "AlGaAs2", "space_group": "P-4m2", "lattice_lengths_A": [3.996, 3.996, 5.672], "face": "(100)", "cells_in_the_ending": 1, "outer_planes_before_relaxing": "AlAs, GaAs at 2.0 Å", "on_the_relaxed_bare_face": "each element's outermost atom lies at a depth of 0.0 Å for As, 0.6 Å for Al and 2.1 Å for Ga", "note": "The lattice lengths are the unstrained crystal's, and the bare levels the strained film's.", "hse06_gap_eV": 1.75, "r2scan_rvv10_gap_without_spin_orbit_coupling_eV": 1.46, "spin_orbit_coupling_included": true, "bare_ionisation_energy_eV": 5.55, "bare_electron_affinity_eV": 3.8}, "fit": "1 cell of AlGaAs₂(100) on 1 of InGaAs₂(100), with [010] along [010], in 24.5 Å² and 48 atoms; the film is strained by +4.5% and +3.3% in the plane and −2.0% along its normal", "values": {"valence_offset_eV": -0.44, "conduction_offset_eV": 0.75, "work_of_separation_J_per_m2": 1.73, "shortest_distance_across_A": 2.46, "interface_dipole_eV": -0.07, "alignment": "straddling (type I), with the lower conduction edge in InGaAs₂ and the higher valence edge in InGaAs₂"}, "standard_errors": {"work_of_separation_J_per_m2": 0.01, "valence_offset_eV": 0.01, "conduction_offset_eV": 0.01, "interface_dipole_eV": 0.12}, "definitions": {"valence_offset_eV": "The film's valence edge less the substrate's.", "conduction_offset_eV": "The film's conduction edge less the substrate's.", "work_of_separation_J_per_m2": "The energy to part the interface into two relaxed slabs, with the film still strained.", "shortest_distance_across_A": "The shortest distance between an atom of the substrate and one of the film.", "interface_dipole_eV": "How far joining raises the film's levels against the substrate's, from where a common vacuum level puts them.", "standard_errors": "Rough allowances for tied endings, a field in a slab, charge in r²SCAN's bands or a semimetal's gap on the k-mesh. They aren't statistical, and leave out the method's own error."}, "search": ["the learned potential PET-MAD, with D3's dispersion, relaxed 64 placings of 4 pairs of endings, and has a work of separation of 1.70 J/m² for this one", "InGaAs₂ ends, before relaxing and in one cell of its face, in GaAs, InAs at 2.1 Å", "AlGaAs₂ ends, before relaxing and in one cell of its face, in AlAs, GaAs at 2.0 Å", "InGaAs₂'s indices are on its ordered cell's axes, and its (100) is the (110) face of its parent zincblende", "AlGaAs₂'s indices are on its ordered cell's axes, and its (100) is the (110) face of its parent zincblende"], "other_endings": ["in the same DFT with InGaAs₂ ending in InAs, GaAs at 2.1 Å, which ranks 0.02 J/m² behind: valence offset −0.42 eV, conduction offset +0.77 eV, dipole +0.17 eV and work of separation 1.71 J/m², with a bare ionisation energy of 4.96 eV for InGaAs₂ and Al–As nearest across (its joined cell's furthest atom, of As, moved 0.08 Å)", "in the same DFT with AlGaAs₂ ending in GaAs, AlAs at 2.0 Å, which ranks 0.16 J/m² behind: valence offset −0.45 eV, conduction offset +0.74 eV, dipole +0.04 eV and work of separation 1.57 J/m², with a bare ionisation energy of 5.67 eV for AlGaAs₂ and Ga–As nearest across (its joined cell's furthest atom, of As, moved 0.06 Å)", "another pair of endings ties with the first, in this ranking or in the potential's alone, so its values could have come first"], "bonding": "shortest distance across 2.46 Å (Al–As, the film's atom first); contacts within 1.17 times their covalent radii and 0.7 Å of both atoms' shortest: Al–As 4.1 per nm² at 2.46 Å, As–Ga 4.1 per nm² at 2.49 Å", "structure": {"cell_A": [[4.129, 0.0, 0.0], [0.0, 5.929, 0.0], [0.0, 0.0, 60.48]], "symbols": "In As Ga As In As Ga As In As Ga As In As Ga As In As Ga As In As Ga As Ga As Al As Ga As Al As Ga As Al As Ga As Al As Ga As Al As Ga As Al As", "substrate_atoms": 24, "positions_from_the_learned_potential_A": [[4.12, 5.51, 7.6], [2.06, 4.1, 6.96], [2.07, 2.98, 9.16], [0.0, 1.6, 9.21], [0.0, 5.92, 11.3], [2.06, 4.31, 11.28], [2.06, 2.96, 13.35], [0.0, 1.6, 13.35], [0.0, 0.0, 15.42], [2.06, 4.33, 15.42], [2.06, 2.96, 17.48], [0.0, 1.6, 17.48], [0.0, 0.0, 19.54], [2.06, 4.33, 19.54], [2.06, 2.96, 21.61], [0.0, 1.6, 21.61], [0.0, 0.0, 23.67], [2.06, 4.33, 23.67], [2.06, 2.96, 25.73], [4.13, 1.59, 25.75], [4.13, 0.0, 27.83], [2.06, 4.32, 27.78], [2.06, 2.99, 29.85], [4.12, 1.58, 29.93], [2.06, 2.61, 52.85], [4.13, 1.44, 53.52], [4.13, 0.06, 51.46], [2.06, 4.56, 51.38], [2.06, 3.01, 49.41], [4.12, 1.54, 49.44], [4.12, 0.05, 47.47], [2.06, 4.54, 47.47], [2.05, 3.02, 45.51], [4.12, 1.56, 45.51], [4.12, 0.05, 43.55], [2.06, 4.54, 43.55], [2.05, 3.02, 41.59], [4.12, 1.56, 41.59], [4.12, 0.05, 39.63], [2.06, 4.54, 39.63], [2.05, 3.02, 37.67], [4.12, 1.56, 37.67], [4.12, 0.05, 35.72], [2.05, 4.54, 35.71], [2.06, 3.02, 33.76], [4.12, 1.56, 33.77], [4.12, 0.04, 31.83], [2.06, 4.54, 31.79]], "relaxed_positions_A": [[4.12, 5.51, 7.6], [2.06, 4.1, 6.96], [2.07, 2.98, 9.16], [0.0, 1.6, 9.21], [0.0, 5.92, 11.3], [2.06, 4.31, 11.28], [2.06, 2.96, 13.35], [0.0, 1.6, 13.35], [0.0, 0.0, 15.42], [2.06, 4.33, 15.42], [2.06, 2.96, 17.48], [0.0, 1.6, 17.48], [0.0, 0.0, 19.54], [2.06, 4.33, 19.54], [2.06, 2.96, 21.61], [0.0, 1.6, 21.61], [0.0, 0.0, 23.67], [2.06, 4.33, 23.67], [2.06, 2.96, 25.73], [4.13, 1.59, 25.75], [4.13, 0.01, 27.83], [2.06, 4.33, 27.78], [2.06, 2.99, 29.85], [4.12, 1.59, 29.93], [2.06, 2.61, 52.88], [4.13, 1.45, 53.54], [4.13, 0.07, 51.49], [2.06, 4.56, 51.41], [2.06, 3.02, 49.44], [4.13, 1.55, 49.46], [4.12, 0.06, 47.49], [2.06, 4.55, 47.49], [2.06, 3.03, 45.54], [4.12, 1.56, 45.54], [4.12, 0.06, 43.58], [2.06, 4.55, 43.58], [2.06, 3.03, 41.62], [4.12, 1.56, 41.62], [4.12, 0.06, 39.66], [2.06, 4.55, 39.66], [2.06, 3.03, 37.7], [4.12, 1.56, 37.7], [4.12, 0.05, 35.74], [2.06, 4.53, 35.73], [2.06, 3.01, 33.76], [4.12, 1.56, 33.79], [4.12, 0.04, 31.84], [2.06, 4.53, 31.79]], "largest_force_eV_per_A": 0.015}, "run_times": ["structure search with the learned potential PET-MAD and D3 (48 atoms): 187 s on 16 vCPUs (AMD EPYC).", "r²SCAN+rVV10 potentials and edges of a bulk crystal in our DFT code, 2 runs (4 atoms): 6 to 7 s each on 16 vCPUs (AMD EPYC, Intel Xeon).", "HSE06 band edges of a bulk crystal in our DFT code, 2 runs (4 atoms): 7 to 9 s each on 16 vCPUs (AMD EPYC).", "r²SCAN+rVV10 relaxation of a slab in our DFT code, 7 runs (24 to 48 atoms): 18 to 91 s each on 16 vCPUs (AMD EPYC).", "r²SCAN+rVV10 single point of a slab in our DFT code, 7 runs (24 to 48 atoms): 23 to 138 s each on 16 vCPUs (AMD EPYC, Intel Xeon)."]}